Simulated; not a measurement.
{"series": "The slip by 1/3[1 -1 0 0] on (0 0 0 1) in hcp Hf, by biaxial strain", "what_changes": "the biaxial strain", "about": "These values are gathered from the members' own records, and the series may have further members that aren't given here. A pair of members is compared in the methods that have both. The methods disagree on it if two put it in opposite orders, each by more than any stated margin, and it's otherwise too close to tell if one is within that margin. Signs are counted likewise. A percentage is null where the mean size is within the margin. Agreement between methods doesn't show that they're right.", "quantities": [{"quantity": "the highest energy on the straight path, in mJ/m²", "methods_and_checks": [{"for": ["−2% of biaxial strain", "+2% of biaxial strain"], "about": "r²SCAN relaxed a member in the DFT code, with plane waves and PAW, and any other functional is a single point on that structure, scaled to its own volume but for HSE06 and TASK. The strain lies in the fault's plane, and the crystal is free along the normal. The energy of slip hasn't been checked against measurements. The effect of strain or of carriers hasn't been checked against measurements."}, {"for": ["none"], "about": "r²SCAN relaxed a member in the DFT code, with plane waves and PAW, and any other functional is a single point on that structure, scaled to its own volume but for HSE06 and TASK. The energy of slip hasn't been checked against measurements."}], "members": [{"member": "−2% of biaxial strain", "note": "r²SCAN gave atoms moments of up to 0.17 μB, though the host isn't a magnet. It tends to overstate metals' magnetism.", "r2SCAN": 490.0, "PBEsol": 400.0, "RPBE": 408.0, "LDA": 374.0}, {"member": "none", "note": "r²SCAN gave atoms moments of up to 0.28 μB, though the host isn't a magnet. It tends to overstate metals' magnetism.", "r2SCAN": 515.0, "PBEsol": 437.0, "RPBE": 434.0, "LDA": 416.0}, {"member": "+2% of biaxial strain", "note": "r²SCAN gave atoms moments of up to 0.31 μB, though the host isn't a magnet. It tends to overstate metals' magnetism.", "r2SCAN": 536.0, "PBEsol": 468.0, "RPBE": 458.0, "LDA": 451.0}], "agreement": {"margin": 5.0, "all methods": {"on_each_member's_sign": {"agree": 3, "disagree": 0}, "on_each_pair's_order": {"agree": 3, "disagree": 0}}, "PBEsol against r2SCAN": {"on_each_member's_sign": {"agree": 3, "disagree": 0}, "on_each_pair's_order": {"agree": 3, "disagree": 0}, "mean_difference": -78.7, "mean_absolute_difference_as_percent_of_the_mean_size": 15.3, "mean_absolute_difference_in_changes_between_members_as_percent_of_their_mean_size": 47.8}, "RPBE against r2SCAN": {"on_each_member's_sign": {"agree": 3, "disagree": 0}, "on_each_pair's_order": {"agree": 3, "disagree": 0}, "mean_difference": -80.3, "mean_absolute_difference_as_percent_of_the_mean_size": 15.6, "mean_absolute_difference_in_changes_between_members_as_percent_of_their_mean_size": 8.7}, "LDA against r2SCAN": {"on_each_member's_sign": {"agree": 3, "disagree": 0}, "on_each_pair's_order": {"agree": 3, "disagree": 0}, "mean_difference": -100.0, "mean_absolute_difference_as_percent_of_the_mean_size": 19.5, "mean_absolute_difference_in_changes_between_members_as_percent_of_their_mean_size": 67.4}}}]}